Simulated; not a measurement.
{"property": "ideal tensile strength", "host": "PtAl2", "host_structure": "fluorite-type", "load": "tension along [2 2 1]", "series": ["Ideal strengths of fluorite-type PtAl2", "The ideal strength of fluorite-type crystals in tension along [2 2 1]"], "definition": "The crystal is stretched along [2 2 1], which is z, with its atoms and the other five stresses relaxed. The x axis is along [1 -1 0]. The ideal strength is the first peak of the true stress against the engineering strain, along a path that keeps the cell's periodicity and the symmetry that the load leaves. It is an upper bound for a crystal with no defects, and real ones usually fail far below it.", "method": "r²SCAN, PBEsol and RPBE each relaxed the crystal and followed its own path, in VASP 6.6.1 (a patched build), in a cell of 3 atoms with 2,744 k-points and Methfessel–Paxton smearing of 0.2 eV. All values are from plane waves to 600 eV and the PAW datasets Pt_sv_GW and Al. Stresses were corrected for the basis's Pulay stress. An optimiser of ours relaxed whatever the load's symmetry leaves free, until what was left should change the stress by about 1% or 0.02 GPa, though a point, even the peak, can be some 6% high where the crystal is about to give way. The highest point was then nudged, within that symmetry, and relaxed again more tightly. A fall of under 2% or 0.12 GPa isn't counted as a peak. The peak is the highest calculated point, so its strain can be off by half a step, and its stress can be about 2% low. The runs had no spin, and at the highest stress a start from parallel moments found no lower state. r²SCAN's path was tested near its highest stress, and further back if it was unstable there. The test took the phonons by finite displacements (Phonopy), at the 8 wavevectors of a supercell of 24 atoms with 168 k-points, and long waves in every direction from the elastic constants under that stress. It misses instabilities at other wavevectors, and any that has healed by that strain. Wavevectors are in the conventional cell's reciprocal vectors. There is no spin–orbit coupling, zero-point motion or temperature.", "known_errors": "On the cases calculated so far, the main method missed its check against published measurements, most of them taken from abstracts or at second hand: the limit in tension should be at least the strength of the best whiskers, nanowires and sheets, and was 2.4 times that at the median of 31 axes. But it was over 10% below in 5, mostly fcc metals along [1 1 0], whose measurements are themselves doubtful. Over all, the order was right in 84% of the pairs whose measurements differ by over 30%. In a sample of cases, a finer k-mesh with less smearing moved most peaks by under 1%, but several metals' by up to 7%. Where a curve pauses, the mesh can also decide whether that pause counts as the first peak, and so change the value severalfold. Single points in a second code, our DFT code, on the same structures gave most peak stresses within 2%, and all over 1 GPa within 6%. A metal's first slope is less certain than its peak. ", "peak_stress_GPa": {"r2SCAN": 20.0, "PBEsol": 18.9, "RPBE": 16.6}, "agreement": "The methods span 3.4 GPa, or 18% of their mean size.", "strain_at_the_peak_percent": {"r2SCAN": 30.0, "PBEsol": 30.0, "RPBE": 27.5}, "how_the_path_ends": {"r2SCAN, PBEsol and RPBE": "The stress passes through a smooth peak."}, "earlier_instability": "In r²SCAN the path becomes unstable at about 11.5% strain and 12.6 GPa, which is 63% of its highest stress, by a soft phonon at q = (0.5, -0.5, 0.5). Beyond that the crystal would leave this path. It may fail there, or turn into a less symmetric form that carries more, which wasn't followed.", "peak_stress_over_modulus_under_this_load_r2SCAN": 0.154, "unstrained_crystal": {"space_group": "Fm-3m (225)", "conventional_cell_to_which_the_indices_refer": {"r2SCAN": {"a_ang": 5.899}, "PBEsol": {"a_ang": 5.896}, "RPBE": {"a_ang": 5.977}}, "modulus_under_this_load_from_the_elastic_constants_r2SCAN_GPa": 130, "the_same_from_a_parabola_through_the_path's_first_three_points_r2SCAN_GPa": 135, "structure_r2SCAN": {"cell_ang": [[-2.086, -2.086, 2.949], [2.086, -2.086, 2.949], [0.0, 1.39, 3.933]], "atoms_ang": ["Pt 0.000 0.000 0.000", "Al 0.000 -0.695 2.458", "Al 0.000 -2.086 7.374"]}}, "path_r2SCAN": {"columns": ["strain_percent", "stress_GPa", "energy_meV_per_atom", "volume_change_percent", "strain_along_x_percent", "strain_along_y_percent", "the_Pt–Al_bond_that_stretches_most_ang"], "rows": ["0.0 | 0.0 | 0.0 | 0.0 | 0.0 | 0.0 | 2.554", "1.0 | 1.33 | 0.7 | 0.3 | -0.3 | -0.4 | 2.565", "2.5 | 3.22 | 4.3 | 0.8 | -0.7 | -1.0 | 2.583", "5.0 | 6.57 | 17.1 | 1.6 | -1.2 | -2.0 | 2.618", "7.5 | 9.44 | 37.6 | 2.3 | -1.7 | -3.1 | 2.655", "10.0 | 11.4 | 63.9 | 2.7 | -1.6 | -5.1 | 2.691", "12.5 | 13.3 | 94.7 | 3.2 | -1.6 | -6.8 | 2.732", "15.0 | 15.1 | 129.2 | 3.7 | -1.4 | -8.5 | 2.78", "17.5 | 16.2 | 166.8 | 4.0 | -1.2 | -10.4 | 2.833", "18.8 | 16.5 | 186.0 | 4.1 | -1.2 | -11.3 | 2.862", "20.0 | 16.7 | 205.2 | 4.1 | -1.1 | -12.2 | 2.89", "22.5 | 18.0 | 244.9 | 4.8 | -1.3 | -13.3 | 2.957", "25.0 | 19.3 | 287.4 | 6.0 | -1.6 | -13.8 | 3.03", "27.5 | 19.9 | 331.6 | 7.5 | -2.4 | -13.6 | 3.114", "30.0 | 20.0 | 376.4 | 9.0 | -3.1 | -13.4 | 3.2", "32.5 | 19.3 | 420.4 | 10.8 | -4.1 | -12.8 | 3.291"]}, "tests_of_stability_r2SCAN": {"columns": ["strain_percent", "lowest_phonon", "stiffness_of_the_softest_long_wave_GPa"], "rows": ["10.0 | 0.92 THz at q = (0.5, 0.5, -0.5) | 3.9", "12.5 | 0.75i THz at q = (0.5, -0.5, 0.5) | -0.2", "15.0 | 1.46i THz at q = (0.5, -0.5, 0.5) | -3.8", "17.5 | 1.86i THz at q = (0.5, -0.5, 0.5) | -9.8", "25.0 | 3.03i THz at q = (0.5, 0.5, -0.5) | 1.5"]}, "path_PBEsol_strain_percent_and_stress_GPa": "0.0 -0.01; 1.0 1.26; 2.5 3.07; 5.0 6.2; 7.5 8.96; 10.0 10.8; 12.5 12.5; 15.0 13.9; 17.5 14.6; 20.0 15.1; 22.5 16.6; 25.0 18.0; 27.5 18.8; 30.0 18.9; 32.5 18.2", "path_RPBE_strain_percent_and_stress_GPa": "0.0 0.01; 1.0 1.16; 2.5 2.81; 5.0 5.68; 7.5 8.2; 10.0 9.96; 12.5 11.5; 15.0 12.7; 17.5 13.4; 20.0 13.9; 22.5 15.1; 25.0 16.1; 27.5 16.6; 30.0 16.5; 32.5 15.7", "at_the_highest_stress_r2SCAN": {"space_group": "C2/m (12)", "stresses_xx_yy_zz_yz_xz_xy_GPa_tension_positive": [0.01, -0.02, 20.0, 0.01, 0.0, 0.0], "bonds_in_the_cell_with_their_lengths_unstrained_and_here_ang": ["2 Pt–Al: 2.55 to 3.20", "2 Al–Al: 2.95 to 3.49", "1 Al–Al: 2.95 to 3.02", "2 Al–Al: 2.95 to 3.01", "2 Pt–Al: 2.55 to 2.58", "4 Pt–Al: 2.55 to 2.52", "1 Al–Al: 2.95 to 2.82"], "structure": {"cell_ang": [[-2.02, -1.805, 4.096], [2.02, -1.805, 4.096], [0.0, 1.204, 4.938]], "atoms_ang": ["Pt 0.000 0.000 0.000", "Al 0.000 -0.640 3.136", "Al 0.000 -1.767 9.995"]}}, "run_times": ["r²SCAN relaxation of the crystal, in VASP (3 atoms): 270 s on 16 vCPUs (AMD EPYC).", "r²SCAN relaxations along the path, in VASP, 4 runs (3 atoms): 837 to 1,383 s each on 16 vCPUs (AMD EPYC).", "r²SCAN single point at the peak, and a trial of moments, in VASP (3 atoms): 462 s on 16 vCPUs (AMD EPYC).", "r²SCAN phonons and stiffness of the unstrained crystal, in VASP (24 atoms): 1,418 s on 32 vCPUs (AMD EPYC).", "r²SCAN phonons and stiffness of the strained crystal, in VASP, 5 runs (24 atoms): 5,320 to 10,042 s each on 32 vCPUs (AMD EPYC).", "PBEsol relaxation of the crystal, in VASP (3 atoms): 20 s on 16 vCPUs (Intel Xeon).", "PBEsol relaxations along the path, in VASP, 2 runs (3 atoms): 129 to 1,212 s each on 16 vCPUs (AMD EPYC).", "RPBE relaxation of the crystal, in VASP (3 atoms): 33 s on 16 vCPUs (AMD EPYC).", "RPBE relaxations along the path, in VASP, 2 runs (3 atoms): 195 to 1,203 s each on 16 vCPUs (AMD EPYC)."]}